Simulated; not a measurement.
{"what": "One Ar atom of 50 eV hits β-Si₃N₄(0001) with 6.0 F and 6.0 NH per nm², along the normal, as an ion from a plasma would", "aimed_at": "a point 0.1 Å from the highest Si atom", "series": "Other records change one of the energy, the projectile, the angle, the aim and the surface.", "method": "Born–Oppenheimer dynamics on r²SCAN forces from plane-wave PAW DFT in VASP, at a cutoff of 400 eV, with the PAW files Si_GW, N_GW_new, H_GW, F_GW_new and Ar_GW, the Γ point, Gaussian smearing of 0.08 eV and no dipole correction. Our script moved the atoms by velocity Verlet, with a varying time step. The slab was relaxed in r²SCAN, to forces of 0.03 eV/Å, and starts at rest, with no thermal or zero-point motion. The Ar arrives as a neutral atom with 50 eV far from the surface, and stands for an ion that has been neutralised on its way in. The atoms at the slab's back are on weak springs, with friction and a mass of at least 16 daltons, so that they take up the shock as a deep solid would. Atoms over 4.9 Å to the side of the first contact have a weaker friction, which takes up what would have spread sideways, unless the projectile has touched them or they're off their sites. Spin-polarised states are tried as atoms come loose. They're also tried every 70 steps while a bond is broken. From 241 fs on, up to 32 more trials come every four steps while a recoil of B, C, N, O, S, Se, Mo or W that has been torn from its bonds has no moment, or has come back with a high spin (when a lower one is tried), and up to 20 of them every ten steps while a bond is broken and there's no spin. A torn recoil counts as loose. If a trial's state is lower, and the atom or group that gains the moment is loose, that gets the difference back as motion, having been pulled back by too high a state. Otherwise the difference is lost. Whatever comes clear of the slab is taken out of the cell, and its energy is corrected for the rest of its way by calculating it and the slab apart. The run ends 60 fs after the last atom had 1 eV or was on its way out, or at a limit of time or steps. It goes on for up to 510 fs after the hardest collision while a halogen, or a projectile heavier than He, is driven in and most of the energy is potential, since it may then rebound. This one was calm at 241 fs, but was continued since something seemed to be on its way out. This one reached its limit at 372 fs, and was continued while something was on its way out, for up to half as long again. If a bond has changed, an atom other than H is over 2 Å from its place, or the slab has gained or lost an atom, it's then relaxed with its back held, which is a sudden quench.", "surface": "The slab was cut from the bulk crystal, with five atomic planes. Its lowest layers are held at the bulk's places, and their cut bonds are capped with H. Its top was annealed with the learned potential PET-MAD-S 1.6, and r²SCAN+rVV10 then chose among several forms. The crystal's own narrow channels run straight through the slab, to its held back. Its lowest empty level lies at its back. The cell is Si₄₅N₆₀F₉H₂₇, over 150 Å², and 8.3 Å thick. Here only 60 atoms count as its back, and the rest are free.", "known_errors": "This is one trajectory, and no yield or mean. The first collision changes smoothly with the aim and the energy, but what leaves and what damage stays can change wholly with a shift of a few tenths of an Å, as a real surface's vibrations would bring. The surface is undamaged, where one under a plasma is soon disordered. The electrons stay in their ground state, so an ion's neutralisation energy and any heating of the electrons are left out. Along the part of its path that lies no more than 1 Å outside the slab, Lindhard and Scharff's formula puts the projectile's loss to them at 1.0 eV (2% of its energy), which is only a rough guide for so slow an atom, and ignores the slab's gap, which should lessen it. The usual cells' sizes and frictions were tested with the learned potential NEP89 and a ZBL repulsion, on 780 impacts of Ar at 25 to 75 eV on 13 surfaces, against cells of about 800 to 1,500 atoms, which for the amorphous ones were wider but no deeper. The projectile's fate was the same in 97%, and the energy that it kept differed by a mean 0.4% of the impact's. Where either cell lost an atom off its top, both lost as many in about 70%. The counts of broken bonds differed by 28% of their mean. This sort of impact hasn't been checked against measurements.", "doubts": ["Some of these results are doubtful; see the notes after them."], "depths": "Depths count down from the host's top, which is the highest atom of its own elements in the slab at rest, outside any loose molecule, and are negative above that. Bonds are judged by distance.", "first_atoms_near_the_line_of_flight_in_r²SCAN": [{"atom": "F", "depth_Å": -1.15, "off_the_line_by_Å": 0.93, "bonded_to": "1 Si", "its_shortest_bond_Å": 1.6, "Bader_charge_e": -0.85}, {"atom": "Si", "depth_Å": 0.14, "off_the_line_by_Å": 0.1, "bonded_to": "3 N and 1 F", "its_shortest_bond_Å": 1.6, "Bader_charge_e": 3.13}, {"atom": "N", "depth_Å": 0.0, "off_the_line_by_Å": 1.64, "bonded_to": "3 Si", "its_shortest_bond_Å": 1.71, "Bader_charge_e": -2.31}, {"atom": "N", "depth_Å": 0.18, "off_the_line_by_Å": 1.78, "bonded_to": "2 Si and 1 H", "its_shortest_bond_Å": 1.02, "Bader_charge_e": -2.04}], "outcome_in_r²SCAN": "The Ar is reflected, and keeps 2.97 eV (5.9% of its energy). Nothing else leaves within 384 fs. Once relaxed, atoms of the slab that have moved by over 1 Å: 1 F (it began 1.2 Å above the host's top). The furthest move is 3.14 Å. Bonds between its remaining atoms that are broken: 1 Si–F and 1 N–H. New ones: 1 F–H (1.07 Å). Still in the cell, but no longer within a bond's length of the slab: HF.", "the_trajectory_in_r²SCAN": {"fs": 384, "steps": 417, "the_projectile's_greatest_depth_Å": -0.92, "its_closest_approaches_Å": {"F": 1.51, "H": 2.03, "N": 1.88, "Si": 1.53}, "falls_to_a_lower_electronic_state": ["0.01 eV at 169 fs"], "what_came_clear": [{"what": "Ar", "through": "the top", "clear_after_fs": 122, "kinetic_energy_far_away_eV": 2.97, "degrees_from_the_normal": 16, "turned_by_degrees": 164, "cost_of_the_rest_of_its_way_when_taken_out_eV": 0.02}], "greatest_kinetic_energy_of_one_of_the_slab's_atoms_eV": {"Si": {"in_the_trajectory": 7.42, "from_a_head-on_collision_of_two_free_atoms": 48.48}, "N": {"in_the_trajectory": 3.93, "from_a_head-on_collision_of_two_free_atoms": 38.44}, "H": {"in_the_trajectory": 0.72, "from_a_head-on_collision_of_two_free_atoms": 4.8}, "F": {"in_the_trajectory": 16.36, "from_a_head-on_collision_of_two_free_atoms": 43.68}}, "where_the_energy_is_at_the_end_eV": {"the_motion_of_all_that_left": 2.97, "the_motion_of_all_that_stayed": 5.57, "potential_energy": 10.57, "taken_up_by_friction": 31.98, "lost_in_changes_of_electronic_state": 0.01, "lost_by_the_total's_error": -1.09}, "some_steps": {"columns": ["fs", "the projectile's depth, Å", "its kinetic energy, eV", "its nearest atom, Å", "the slab's kinetic energy, eV", "the potential energy, eV"], "rows": [[0.8, -4.24, 50.01, "F 3.22", 0.0, -0.01], [5.0, -3.59, 49.87, "F 2.61", 0.0, 0.13], [9.2, -2.94, 48.28, "F 2.02", 0.03, 1.66], [13.6, -2.3, 39.57, "F 1.57", 1.53, 8.89], [18.7, -1.68, 26.55, "F 1.64", 12.81, 10.57], [25.0, -1.13, 11.52, "Si 1.53", 19.57, 18.96], [26.1, -1.08, 9.23, "Si 1.55", 20.52, 20.28], [39.7, -0.96, 3.09, "H 2.04", 23.22, 23.71], [58.6, -1.4, 2.05, "F 2.26", 17.77, 28.89], [76.5, -1.98, 2.58, "N 2.84", 15.61, 27.54], [93.5, -2.58, 2.9, "N 3.04", 14.99, 25.58], [110.2, -3.19, 2.99, "H 3.33", 16.86, 21.59], [151.0, null, null, null, 12.74, 21.08], [353.0, null, null, null, 7.54, 9.79]]}}, "the_hardest_collision": {"about": "The step with the greatest force on the projectile, before anything had left. Its potential energy counts from the slab at rest and the projectile far away, and is a single point in each method on r²SCAN's structures.", "fs": 25.0, "depth_Å": -1.13, "nearest_atom": "Si", "distance_Å": 1.53, "r²SCAN_force_eV_per_Å": 42.9, "the_projectile's_kinetic_energy_eV": 11.52, "potential_energy_eV": {"r²SCAN": 18.96, "r²SCAN+rVV10": 18.77, "PBEsol": 17.98, "RPBE": 19.63}, "the_methods'_spread": "1.65 eV, which is 3% of the impact's energy"}, "afterwards": {"about": "The slab was relaxed in r²SCAN to forces of 0.07 eV/Å, which can leave a few tenths of an eV of strain. The lasting energy is that of this slab, and of each atom or group that was taken out, relaxed and at rest, over the untouched slab's and the free projectile's. The other methods' are single points on r²SCAN's structures.", "lasting_energy_eV (negative is downhill)": {"r²SCAN": 4.19, "r²SCAN+rVV10": 4.18, "PBEsol": 3.78, "RPBE": 3.79}, "methods_on_its_sign": "they agree", "starting_places_with_no_like_atom_within_1_Å": "1 F", "the_furthest_moves_of_over_1_Å": ["F from 0.40 -0.84 1.15 to 3.08 -2.45 1.41"]}, "starting_structure": {"about": "36 atoms at and beneath the first contact, relaxed in r²SCAN. All places are in Cartesian Å, with x and y from the aim, and z from the host's top. The line of flight crosses x = y = 0 at z = -0.14.", "cell": [[-6.579, 11.395, 0.0], [-13.158, 0.0, 0.0], [0.0, 0.0, 22.3]], "r²SCAN_gap_on_these_k-points_eV": 4.78, "atoms": ["F -1.40 2.86 1.17", "F 0.40 -0.84 1.15", "F 2.69 2.61 1.15", "F -3.89 -1.19 1.15", "H -2.25 0.34 0.69", "H 3.01 -0.28 0.70", "H 0.91 -3.01 0.69", "H 0.91 4.58 0.69", "N 0.56 1.54 0.00", "Si -0.48 2.90 -0.14", "Si -0.48 -4.70 -0.14", "Si -0.09 -0.03 -0.14", "Si 2.25 1.77 -0.14", "Si -4.33 -2.03 -0.14", "N -1.78 0.09 -0.18", "N 2.99 0.25 -0.17", "N 0.47 -3.30 -0.18", "N 0.46 4.30 -0.18", "N 2.75 -2.25 -1.45", "N -3.83 1.55 -1.45", "Si 1.03 -2.45 -1.55", "Si -2.80 0.15 -1.55", "Si 3.44 -0.66 -1.55", "Si -3.14 3.14 -1.55", "N 0.36 -0.85 -1.58", "N -1.42 2.91 -1.58", "N 2.73 2.57 -1.58", "N -3.85 -1.22 -1.58", "N -1.86 0.13 -3.02", "N 2.99 0.16 -3.02", "N 0.54 -3.25 -3.02", "N 0.56 1.55 -3.02", "Si -0.13 -0.04 -3.03", "Si 2.27 1.75 -3.03", "Si -0.48 2.93 -3.03", "N 0.33 -0.88 -4.48"]}, "notes_on_the_results": {"doubts": ["The total energy rose by up to 1.11 eV (2% of the impact's energy).", "The run reached its limit of steps at 372 fs, and was stopped at 384, so more might yet have happened."]}, "run_times": ["r²SCAN relaxation in VASP (141 atoms): 1,040 s on 32 vCPUs (AMD EPYC).", "single points of a free atom or molecule in VASP, in several spin states (r²SCAN) (1 atoms): 32 s on 16 vCPUs (AMD EPYC).", "a leg of a r²SCAN trajectory in VASP, 6 runs (142 atoms): 523 to 7,372 s each on 32 vCPUs (AMD EPYC, Intel Xeon).", "r²SCAN relaxation in VASP, after an impact, 2 runs (141 atoms): 3,144 to 4,024 s each on 32 vCPUs (AMD EPYC).", "single points in VASP (r²SCAN, r²SCAN+rVV10, PBEsol, RPBE), 3 runs (141 to 142 atoms): 211 to 335 s each on 32 vCPUs (AMD EPYC, Intel Xeon).", "single points of a free atom or molecule in VASP, in several spin states (r²SCAN, r²SCAN+rVV10, PBEsol, RPBE) (1 atoms): 54 s on 16 vCPUs (AMD EPYC).", "r²SCAN single point in VASP, with Bader's charges by critic2 (141 atoms): 174 s on 32 vCPUs (AMD EPYC)."]}